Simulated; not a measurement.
{"material": "P6₃/mmc BN(0001) on P6₃/m Sr₃GaN₃(0001)", "family": "junctions of semiconductors and insulators", "design": {"substrate": "Sr3GaN3", "film": "BN", "fit": 1}, "method": "One abrupt interface between two stoichiometric slabs in vacuum, at 0 K, with the film strained to the substrate. Indices are on the axes of each space group's standard setting. Each crystal was relaxed beforehand in r²SCAN+rVV10 in VASP. The learned potential PET-MAD ranked its faces and endings, and with D3 chose the arrangement, and but for magnetic metals and some other magnets set the film's thinning and inner displacements and each slab's far face, which DFT holds as they are. r²SCAN+rVV10 in our DFT code (PAW, 480 eV, dipole correction) relaxed up to 6 Å on each side of the interface, and the same atoms of each slab alone, for up to three pairs of endings. The values are those of the pair with the highest work of separation less the cost of its two cuts, which is the potential's less what the bare slabs gain in DFT. Band edges are those of the unstrained bulk crystals in HSE06, plus any spin–orbit shift from r²SCAN in VASP, lined up by the atoms' potentials in each slab's middle, and followed to the interface along any field there.", "check_against_measurements": {"summary": "The valence offsets were compared with published measurements on 103 pairs, whatever face was measured, and the conduction offsets on 40, many of them derived from measured gaps. They were 0.91 and 0.93 eV off (root mean square). Half of the valence offsets were within 0.38 eV, but 19 missed by over 1 eV, and the worst by 3.9 eV. Sorted afterwards, those with a face that is said to be made neutral by a partly filled plane, or with a warning of a field, did no better than predicting no change, and those with a gap of over 6 eV were about 1.2 eV off. The work and the dipole are unchecked. About a fifth of the library was added after this comparison: most of its magnets, ordered alloys and semimetals, every crystal of over 24 atoms, and those with Pr, Nd or a noble gas.", "properties": {"valence offset": {"bar": "missed, with a mean error in a change of 0.92 eV, against a bar of 0.35 and 1.76 for predicting no change", "least_change_taken_as_resolved": "0.95 eV"}, "conduction offset": {"bar": "missed, with a mean error in a change of 0.70 eV, against a bar of 0.35 and 1.42 for predicting no change", "least_change_taken_as_resolved": "0.95 eV"}}}, "warnings": ["Nothing tests how far the two crystals would react in time, or whether this interface could be grown. Other faces, endings or oxygen contents can give very different values."], "substrate": {"formula": "Sr3GaN3", "space_group": "P6_3/m", "lattice_lengths_A": [7.549, 7.549, 5.401], "face": "(0001)", "cells_in_the_ending": 1, "outer_planes_before_relaxing": "Sr₃GaN₃, Sr₃GaN₃ at 2.7 Å", "on_the_relaxed_bare_face": "each element's outermost atom lies at a depth of 0.0 Å for Ga, 0.1 Å for Sr and 0.2 Å for N", "hse06_gap_eV": 1.42, "r2scan_rvv10_gap_without_spin_orbit_coupling_eV": 0.83, "spin_orbit_coupling_included": true, "bare_ionisation_energy_eV": 4.11, "bare_electron_affinity_eV": 2.69}, "film": {"formula": "BN", "space_group": "P6_3/mmc", "lattice_lengths_A": [2.502, 2.502, 6.471], "face": "(0001)", "cells_in_the_ending": 1, "outer_planes_before_relaxing": "BN, BN at 3.2 Å", "on_the_relaxed_bare_face": "each element's outermost atom lies at a depth of 0.0 Å for B and 0.0 Å for N", "note": "The lattice lengths are the unstrained crystal's, and the bare levels the strained film's.", "hse06_gap_eV": 5.52, "r2scan_rvv10_gap_without_spin_orbit_coupling_eV": 4.72, "spin_orbit_coupling_included": false, "bare_ionisation_energy_eV": 6.69, "bare_electron_affinity_eV": 1.18}, "fit": "9 cells of BN(0001) on 1 of Sr₃GaN₃(0001), with [2-1-10] along [11-20], in 49.3 Å² and 171 atoms; the film is strained by +0.6% and +0.6% in the plane and +0.5% along its normal", "values": {"valence_offset_eV": -2.99, "conduction_offset_eV": 1.11, "work_of_separation_J_per_m2": 0.37, "shortest_distance_across_A": 3.29, "interface_dipole_eV": -0.41, "alignment": "straddling (type I), with the lower conduction edge in Sr₃GaN₃ and the higher valence edge in Sr₃GaN₃"}, "standard_errors": {}, "definitions": {"valence_offset_eV": "The film's valence edge less the substrate's.", "conduction_offset_eV": "The film's conduction edge less the substrate's.", "work_of_separation_J_per_m2": "The energy to part the interface into two relaxed slabs, with the film still strained.", "shortest_distance_across_A": "The shortest distance between an atom of the substrate and one of the film.", "interface_dipole_eV": "How far joining raises the film's levels against the substrate's, from where a common vacuum level puts them."}, "search": ["the learned potential PET-MAD, with D3's dispersion, relaxed 32 placings, and has a work of separation of 0.35 J/m² for this one", "Sr₃GaN₃ ends, before relaxing and in one cell of its face, in Sr₃GaN₃, Sr₃GaN₃ at 2.7 Å", "BN ends, before relaxing and in one cell of its face, in BN, BN at 3.2 Å"], "other_endings": [], "bonding": "shortest distance across 3.29 Å (N–Sr, the film's atom first); contacts within 1.17 times their covalent radii and 0.7 Å of both atoms' shortest: none", "structure": {"cell_A": [[7.549, 0.0, 0.0], [-3.774, 6.537, 0.0], [0.0, 0.0, 56.0]], "symbols": "Sr Sr Sr Ga N N N Sr Sr Sr Ga N N N Sr Sr Sr Ga N N N Sr Sr Sr Ga N N N Sr Sr Sr Ga N N N Sr Sr Sr Ga N N N Sr Sr Sr Ga N N N Sr Sr Sr Ga N N N Sr Sr Sr Ga N N N B N B N B N B N B N B N B N B N B N B N B N B N B N B N B N B N B N B N B N B N B N B N B N B N B N B N B N B N B N B N B N B N B N B N B N B N B N B N B N B N B N B N B N B N B N B N B N B N B N B N B N B N B N B N", "substrate_atoms": 63, "positions_from_the_learned_potential_A": [[-2.22, 4.7, 7.34], [1.41, 6.11, 7.34], [0.81, 2.26, 7.34], [3.77, 2.18, 7.19], [2.89, 3.89, 7.35], [5.69, 2.08, 7.35], [2.72, 0.56, 7.35], [5.91, 1.87, 9.99], [2.44, 0.48, 9.99], [2.97, 4.19, 9.99], [-0.0, 4.36, 9.95], [0.78, 2.62, 9.96], [-1.9, 4.55, 9.96], [1.12, 5.91, 9.96], [-2.15, 4.68, 12.68], [1.35, 6.06, 12.68], [0.8, 2.34, 12.68], [3.77, 2.18, 12.68], [2.97, 3.91, 12.68], [5.68, 2.01, 12.68], [2.68, 0.62, 12.68], [5.92, 1.86, 15.38], [2.42, 0.48, 15.38], [2.98, 4.2, 15.38], [-0.0, 4.36, 15.38], [0.8, 2.62, 15.38], [-1.9, 4.53, 15.38], [1.1, 5.92, 15.38], [-2.15, 4.68, 18.08], [1.35, 6.06, 18.08], [0.8, 2.34, 18.08], [3.77, 2.18, 18.08], [2.97, 3.91, 18.08], [5.68, 2.01, 18.08], [2.68, 0.62, 18.08], [5.92, 1.86, 20.78], [2.42, 0.48, 20.78], [2.98, 4.2, 20.78], [-0.0, 4.36, 20.78], [0.8, 2.62, 20.78], [-1.9, 4.53, 20.78], [1.1, 5.92, 20.78], [-2.15, 4.68, 23.48], [1.35, 6.06, 23.48], [0.8, 2.34, 23.48], [3.77, 2.18, 23.48], [2.97, 3.91, 23.48], [5.68, 2.01, 23.48], [2.68, 0.62, 23.48], [5.92, 1.87, 26.18], [2.44, 0.48, 26.18], [2.97, 4.19, 26.18], [-0.0, 4.36, 26.21], [0.78, 2.62, 26.2], [-1.9, 4.55, 26.2], [1.12, 5.91, 26.2], [-2.23, 4.71, 28.86], [1.41, 6.12, 28.84], [0.81, 2.25, 28.85], [3.77, 2.18, 28.89], [2.9, 3.89, 28.78], [5.69, 2.08, 28.78], [2.73, 0.57, 28.77], [7.04, 0.12, 48.81], [2.01, 5.93, 48.81], [1.98, 5.92, 45.49], [7.01, 0.11, 45.49], [7.02, 0.12, 42.1], [1.99, 5.93, 42.1], [1.99, 5.93, 38.85], [7.02, 0.12, 38.85], [7.03, 0.1, 35.48], [2.0, 5.91, 35.47], [2.0, 5.9, 32.21], [7.03, 0.09, 32.17], [2.01, 0.12, 48.81], [-3.03, 5.93, 48.81], [-3.05, 5.92, 45.49], [1.98, 0.11, 45.49], [1.99, 0.12, 42.1], [-3.04, 5.93, 42.1], [-3.04, 5.93, 38.85], [1.99, 0.12, 38.85], [2.0, 0.1, 35.48], [-3.04, 5.91, 35.48], [-3.03, 5.9, 32.19], [2.0, 0.09, 32.22], [4.52, 0.12, 48.81], [-0.51, 5.93, 48.81], [-0.54, 5.92, 45.49], [4.5, 0.11, 45.49], [4.5, 0.12, 42.1], [-0.53, 5.93, 42.1], [-0.53, 5.93, 38.85], [4.5, 0.12, 38.85], [4.51, 0.1, 35.48], [-0.52, 5.91, 35.48], [-0.52, 5.91, 32.19], [4.51, 0.09, 32.18], [4.52, 4.48, 48.81], [3.26, 3.75, 48.81], [3.24, 3.74, 45.49], [4.5, 4.46, 45.49], [4.5, 4.47, 42.1], [3.25, 3.75, 42.1], [3.25, 3.75, 38.85], [4.5, 4.47, 38.85], [4.51, 4.46, 35.48], [3.26, 3.73, 35.48], [3.25, 3.72, 32.18], [4.51, 4.45, 32.16], [-0.51, 4.48, 48.81], [-1.77, 3.75, 48.81], [-1.8, 3.74, 45.49], [-0.54, 4.46, 45.49], [-0.53, 4.47, 42.1], [-1.79, 3.75, 42.1], [-1.79, 3.75, 38.85], [-0.53, 4.47, 38.85], [-0.52, 4.46, 35.48], [-1.78, 3.73, 35.48], [-1.78, 3.71, 32.19], [-0.52, 4.45, 32.14], [2.01, 4.48, 48.81], [0.75, 3.75, 48.81], [0.72, 3.74, 45.49], [1.98, 4.46, 45.49], [1.99, 4.47, 42.1], [0.73, 3.75, 42.1], [0.73, 3.75, 38.85], [1.99, 4.47, 38.85], [2.0, 4.46, 35.48], [0.74, 3.73, 35.47], [0.74, 3.72, 32.17], [1.99, 4.45, 32.21], [5.78, 2.3, 48.81], [4.52, 1.57, 48.81], [4.5, 1.56, 45.49], [5.75, 2.29, 45.49], [5.76, 2.3, 42.1], [4.5, 1.57, 42.1], [4.5, 1.57, 38.85], [5.76, 2.3, 38.85], [5.77, 2.28, 35.48], [4.51, 1.55, 35.49], [4.51, 1.55, 32.22], [5.77, 2.27, 32.24], [0.75, 2.3, 48.81], [-0.51, 1.57, 48.81], [-0.54, 1.56, 45.49], [0.72, 2.29, 45.49], [0.73, 2.3, 42.1], [-0.53, 1.57, 42.1], [-0.53, 1.57, 38.85], [0.73, 2.3, 38.85], [0.74, 2.28, 35.48], [-0.52, 1.55, 35.48], [-0.53, 1.54, 32.18], [0.74, 2.27, 32.1], [3.26, 2.3, 48.81], [2.01, 1.57, 48.81], [1.98, 1.56, 45.49], [3.24, 2.29, 45.49], [3.25, 2.3, 42.1], [1.99, 1.57, 42.1], [1.99, 1.57, 38.85], [3.25, 2.3, 38.85], [3.26, 2.28, 35.49], [2.0, 1.55, 35.48], [2.0, 1.54, 32.17], [3.25, 2.27, 32.21]], "relaxed_positions_A": [[-2.22, 4.7, 7.34], [1.41, 6.11, 7.34], [0.81, 2.26, 7.34], [3.77, 2.18, 7.19], [2.89, 3.89, 7.35], [5.69, 2.08, 7.35], [2.72, 0.56, 7.35], [5.91, 1.87, 9.99], [2.44, 0.48, 9.99], [2.97, 4.19, 9.99], [-0.0, 4.36, 9.95], [0.78, 2.62, 9.96], [-1.9, 4.55, 9.96], [1.12, 5.91, 9.96], [-2.15, 4.68, 12.68], [1.35, 6.06, 12.68], [0.8, 2.34, 12.68], [3.77, 2.18, 12.68], [2.97, 3.91, 12.68], [5.68, 2.01, 12.68], [2.68, 0.62, 12.68], [5.92, 1.86, 15.38], [2.42, 0.48, 15.38], [2.98, 4.2, 15.38], [0.0, 4.36, 15.38], [0.8, 2.62, 15.38], [-1.9, 4.53, 15.38], [1.1, 5.92, 15.38], [-2.15, 4.68, 18.08], [1.35, 6.06, 18.08], [0.8, 2.34, 18.08], [3.77, 2.18, 18.08], [2.97, 3.91, 18.08], [5.68, 2.01, 18.08], [2.68, 0.62, 18.08], [5.92, 1.86, 20.78], [2.42, 0.48, 20.78], [2.98, 4.2, 20.78], [0.0, 4.36, 20.78], [0.8, 2.62, 20.78], [-1.9, 4.53, 20.78], [1.1, 5.92, 20.78], [-2.15, 4.68, 23.48], [1.35, 6.06, 23.48], [0.8, 2.34, 23.48], [3.77, 2.18, 23.48], [2.97, 3.91, 23.48], [5.68, 2.01, 23.48], [2.68, 0.62, 23.48], [5.9, 1.88, 26.18], [2.44, 0.48, 26.18], [2.96, 4.18, 26.18], [-0.01, 4.36, 26.21], [0.78, 2.62, 26.19], [-1.91, 4.55, 26.2], [1.1, 5.91, 26.2], [-2.23, 4.7, 28.84], [1.38, 6.11, 28.84], [0.8, 2.27, 28.82], [3.76, 2.18, 28.92], [2.89, 3.89, 28.8], [5.67, 2.08, 28.81], [2.71, 0.58, 28.8], [7.05, 0.11, 48.71], [2.01, 5.92, 48.71], [1.99, 5.91, 45.39], [7.02, 0.1, 45.39], [7.03, 0.11, 42.0], [2.0, 5.92, 42.0], [2.0, 5.92, 38.75], [7.03, 0.11, 38.75], [7.03, 0.1, 35.46], [2.0, 5.91, 35.46], [2.01, 5.9, 32.2], [7.05, 0.09, 32.18], [2.01, 0.11, 48.71], [-3.02, 5.92, 48.71], [-3.05, 5.91, 45.39], [1.99, 0.1, 45.39], [2.0, 0.11, 42.0], [-3.04, 5.92, 42.0], [-3.04, 5.92, 38.75], [2.0, 0.11, 38.75], [2.0, 0.1, 35.46], [-3.04, 5.91, 35.46], [-3.02, 5.9, 32.19], [2.01, 0.09, 32.21], [4.53, 0.11, 48.71], [-0.5, 5.92, 48.71], [-0.53, 5.91, 45.39], [4.5, 0.1, 45.39], [4.51, 0.11, 42.0], [-0.52, 5.92, 42.0], [-0.52, 5.92, 38.75], [4.51, 0.11, 38.75], [4.51, 0.1, 35.46], [-0.52, 5.91, 35.46], [-0.51, 5.91, 32.16], [4.53, 0.09, 32.16], [4.53, 4.47, 48.71], [3.27, 3.74, 48.71], [3.24, 3.73, 45.39], [4.5, 4.45, 45.39], [4.51, 4.46, 42.0], [3.25, 3.74, 42.0], [3.25, 3.74, 38.75], [4.51, 4.46, 38.75], [4.51, 4.46, 35.46], [3.26, 3.73, 35.46], [3.27, 3.72, 32.14], [4.53, 4.45, 32.15], [-0.5, 4.47, 48.71], [-1.76, 3.74, 48.71], [-1.79, 3.73, 45.39], [-0.53, 4.45, 45.39], [-0.52, 4.46, 42.0], [-1.78, 3.74, 42.0], [-1.78, 3.74, 38.75], [-0.52, 4.46, 38.75], [-0.52, 4.46, 35.46], [-1.78, 3.73, 35.46], [-1.76, 3.72, 32.19], [-0.5, 4.45, 32.13], [2.01, 4.47, 48.71], [0.75, 3.74, 48.71], [0.73, 3.73, 45.39], [1.99, 4.45, 45.39], [2.0, 4.46, 42.0], [0.74, 3.74, 42.0], [0.74, 3.74, 38.75], [2.0, 4.46, 38.75], [2.0, 4.46, 35.46], [0.74, 3.73, 35.46], [0.76, 3.73, 32.15], [2.01, 4.45, 32.19], [5.79, 2.29, 48.71], [4.53, 1.56, 48.71], [4.5, 1.55, 45.39], [5.76, 2.27, 45.39], [5.77, 2.28, 42.0], [4.51, 1.56, 42.0], [4.51, 1.56, 38.75], [5.77, 2.28, 38.75], [5.77, 2.28, 35.46], [4.51, 1.55, 35.46], [4.53, 1.55, 32.19], [5.79, 2.27, 32.26], [0.75, 2.29, 48.71], [-0.5, 1.56, 48.71], [-0.53, 1.55, 45.39], [0.73, 2.27, 45.39], [0.74, 2.28, 42.0], [-0.52, 1.56, 42.0], [-0.52, 1.56, 38.75], [0.74, 2.28, 38.75], [0.74, 2.28, 35.46], [-0.52, 1.55, 35.46], [-0.51, 1.55, 32.18], [0.76, 2.27, 32.11], [3.27, 2.29, 48.71], [2.01, 1.56, 48.71], [1.99, 1.55, 45.39], [3.24, 2.27, 45.39], [3.25, 2.28, 42.0], [2.0, 1.56, 42.0], [2.0, 1.56, 38.75], [3.25, 2.28, 38.75], [3.26, 2.28, 35.46], [2.0, 1.55, 35.46], [2.02, 1.54, 32.16], [3.27, 2.27, 32.18]], "largest_force_eV_per_A": 0.024}, "run_times": ["structure search with the learned potential PET-MAD and D3 (171 atoms): 452 s on 16 vCPUs (AMD EPYC).", "r²SCAN+rVV10 potentials and edges of a bulk crystal in our DFT code, 2 runs (4 to 14 atoms): 3 to 10 s each on 16 vCPUs (AMD EPYC).", "HSE06 band edges of a bulk crystal in our DFT code, 2 runs (4 to 14 atoms): 4 to 19 s each on 16 vCPUs (AMD EPYC).", "r²SCAN+rVV10 relaxation of a slab in our DFT code, 3 runs (63 to 171 atoms): 41 to 425 s each on 16 vCPUs (AMD EPYC).", "r²SCAN+rVV10 single point of a slab in our DFT code, 3 runs (63 to 171 atoms): 45 to 140 s each on 16 vCPUs (AMD EPYC)."]}